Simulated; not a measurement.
{"property": "binding of a point defect to a dislocation", "host": "W", "host_structure": "bcc", "dislocation": "⟨100⟩ edge dislocation", "burgers_vector": "⟨100⟩, 3.15 Å long", "line": "⟨011⟩", "glide_plane": "{011}", "defect": "interstitial He", "series": ["Interstitials at the ⟨100⟩ edge dislocation in W, by defect", "Interstitial He at the dislocations of W, by dislocation", "Interstitial He at the ⟨100⟩ edge dislocation in bcc elements, by host"], "definition": "The defect's energy in the perfect crystal less that at its best place found at the core, each over the same cell without it, so that a positive value means attraction. The defect is defined by the atoms added and removed, and may take any shape.", "cell": "A periodic cell of 588 atoms, 8.9 Å long along the line, has two straight dislocations of opposite sign. Each lies 20 Å from the nearest other, and the cell was strained to cancel its mean normal stresses across the line, which leaves shear stresses of up to 0.7 GPa. One dislocation takes the defect.", "method": "Plane-wave PAW DFT in our DFT code, at 0 K, with no vibrations or spin–orbit coupling. Every run has a cutoff of 330 eV (the middle of its fade, and below the program's default for many elements), with our DFT code's larger frozen core for W, and Gaussian smearing of 0.25 eV. PBEsol relaxed the structures, at its own lattice. The values in r²SCAN and RPBE are single points on those, scaled to each one's own volume. Each supercell's energy follows our DFT code's search for lower electronic states, magnetic ones included. The reference is a perfect supercell of 252 atoms with the same length along the line. Forces are under 0.02 eV/Å, with the atoms over 11 Å across the line from the defect held, on a 1×1×2 k-mesh that is shifted by a quarter step. Half-shifted meshes of 2×2×7 and 3×3×7 in the two cells, run from the same moments with no new search, change PBEsol's binding by -0.04 eV, which is added to each method's value. They also decide between places within 0.08 eV.", "search": "At the core the learned potential PET-MAD made 88 relaxations, from unlike hollows and other places and from random leaps. DFT relaxed 4 structures: the lowest of those. The perfect crystal was searched likewise, with 4 in DFT.", "known_errors": "This kind of calculation narrowly missed its check against measurements. r²SCAN gave 9 of 13 bindings within a factor of 1.5 (median error 18%), while H in Al, N in Fe, O in Ta and Ag in Al were 36 to 70% too weak. Differences between like cases had 13 of 16 signs right, but a median error of 53%, where 50% was allowed. That covers only the hosts Al, Fe, Ni, Cu, Ag, Ta and W. In a test with embedded-atom potentials, this cell bound a vacancy 3% more strongly in W and 0% more strongly in Fe than a cell over twice as wide. In 5 DFT repeats, a line at least half as long again changed the binding by 0.015 eV (3%) on average. In 11 random cases, a search twice as wide and from another seed changed none by over 0.03 eV (3%). On nine bindings in Al, Cu, Mo and W, eight of them in smaller cells, r²SCAN in VASP differed by 0.012 eV (2%) on average, and by at most 0.035 eV (9%). On 27 in Al, Nb and Ta it differed by 0.029 eV (4%) on average, and most for Fe, whose moments differed too: by 0.12 eV (14%) in Ta, and by 0.23 eV in Nb, where our DFT code found no binding. In 58 tests of r²SCAN, PBEsol and RPBE on small cells, these settings gave forces within 0.5% of those at 600 eV with the default cores.", "binding_energy_eV": {"PBEsol": 3.79, "r²SCAN": 3.99, "RPBE": 3.88}, "agreement": "All find attraction. They span 0.20 eV, or 5% of their mean size.", "by_place": {"about": "PBEsol's binding at each unlike place that it relaxed, on the relaxations' mesh, plus the finer meshes' change of the best place's binding. So the other rows can be 0.1 eV off.", "columns": ["x from the core's middle (Å)", "y", "the clean site's volume (% over the crystal's)", "nearest atoms", "binding (eV)"], "rows": [[0.2, 0.9, 14.2, "1 W at 1.81 Å", 3.79], [0.2, 0.9, 14.2, "1 W at 1.84 Å", 3.79], [-0.2, 0.9, 14.2, "1 W at 1.79 Å", 3.78]]}, "structures_in_PBEsol": {"about": "Of the main states. Atoms are given in Å from the guest, with z along the line, and at the core y normal to {011}. The crystal's nearest neighbours are 2.73 Å apart. An interstitial's clean site is the six nearest atoms of the clean cell. A Löwdin charge depends on its basis, and suits only a comparison of the two places.", "clean_core": {"atoms_unlike_the_crystal's_by_common_neighbour_analysis_in_4.46_ang_of_line": {"other": 10}}, "at_the_core": {"ang_from_the_core's_middle": 0.9, "side": "away from the extra half-plane (stretched)", "clean_site's_Voronoi_volume_percent_over_the_crystal's": 14.2, "nearest_atoms": "1 W at 1.81 Å", "host_atoms_that_moved_over_0.3_bonds": 0, "Lowdin_charge_e": 0.18, "moment_added_to_the_cell_muB": 0.0, "atoms": ["He 0.00 0.00 0.00", "W -1.78 0.31 0.00", "W -0.86 -2.24 0.00", "W 0.85 2.29 0.00", "W 1.34 0.17 -2.31", "W 1.34 0.17 2.31", "W 1.95 -2.12 0.00", "W 2.97 0.25 0.00", "W 0.55 -2.28 2.22", "W 0.55 -2.28 -2.22", "W -0.86 2.18 -2.23", "W -0.85 2.18 2.23", "W -2.23 -1.96 -2.24", "W -2.23 -1.96 2.24", "W -3.06 2.53 0.00", "W -3.33 0.40 -2.23", "W -3.33 0.40 2.23"]}, "in_the_perfect_crystal": {"nearest_atoms": "4 W at 1.87–1.95 Å", "host_atoms_that_moved_over_0.3_bonds": 0, "Lowdin_charge_e": 0.25, "moment_added_to_the_cell_muB": 0.0, "atoms": ["He 0.00 0.00 0.00", "W -1.66 -0.60 0.61", "W 0.06 -0.60 -1.81", "W 0.06 1.82 0.61", "W 1.76 -0.59 0.60", "W -1.53 1.69 -1.67", "W 0.05 -0.55 2.79", "W 0.05 -2.79 0.56", "W 1.64 1.68 -1.67", "W -3.11 -0.55 -1.68", "W -3.11 1.69 0.57", "W -1.53 -2.79 -1.67", "W -1.53 1.68 2.80", "W 1.64 -2.79 -1.67", "W 1.64 1.68 2.80", "W 3.22 -0.55 -1.68", "W 3.22 1.69 0.57"]}}, "run_times": ["PBEsol relaxation of the host alone in the dipole's cell, with a search for lower electronic states, in our DFT code (588 atoms): 131 s on one H200.", "a search of a defect's sites and shapes, with the learned potential PET-MAD, 2 runs (252 to 588 atoms): 289 to 638 s each on 16 vCPUs (AMD EPYC).", "PBEsol relaxation of the defect in the dipole's cell, with a search for lower electronic states, in our DFT code, 4 runs (589 atoms): 119 to 147 s each on one H100.", "PBEsol relaxation of the host after the guest has left, in the dipole's cell, with a search for lower electronic states, in our DFT code (588 atoms): 117 s on one H100.", "PBEsol single point of the host alone in the dipole's cell, on a finer mesh, in our DFT code (588 atoms): 66 s on one H200.", "PBEsol single point of the defect in the dipole's cell, on a finer mesh, in our DFT code, 3 runs (589 atoms): 69 to 75 s each on one H100.", "r²SCAN single point of the defect in the dipole's cell, with a search for lower electronic states, in our DFT code (589 atoms): 180 s on one H100.", "r²SCAN single point of the host alone in the dipole's cell, with a search for lower electronic states, in our DFT code (588 atoms): 182 s on one H200.", "RPBE single point of the defect in the dipole's cell, with a search for lower electronic states, in our DFT code (589 atoms): 109 s on one H100.", "RPBE single point of the host alone in the dipole's cell, with a search for lower electronic states, in our DFT code (588 atoms): 100 s on one H200.", "PBEsol relaxation of the host alone in the perfect supercell, with a search for lower electronic states, in our DFT code (252 atoms): 553 s on 16 vCPUs (AMD EPYC).", "PBEsol relaxation of the defect in the perfect supercell, with a search for lower electronic states, in our DFT code, 4 runs (253 atoms): 27 to 29 s each on one H100.", "PBEsol single point of the host alone in the perfect supercell, on a finer mesh, in our DFT code (252 atoms): 38 s on one H200.", "PBEsol single point of the defect in the perfect supercell, on a finer mesh, in our DFT code (253 atoms): 33 s on one H100.", "r²SCAN single point of the defect in the perfect supercell, with a search for lower electronic states, in our DFT code (253 atoms): 35 s on one H100.", "r²SCAN single point of the host alone in the perfect supercell, with a search for lower electronic states, in our DFT code (252 atoms): 1,137 s on 16 vCPUs (AMD EPYC).", "RPBE single point of the defect in the perfect supercell, with a search for lower electronic states, in our DFT code (253 atoms): 27 s on one H100.", "RPBE single point of the host alone in the perfect supercell, with a search for lower electronic states, in our DFT code (252 atoms): 642 s on 16 vCPUs (AMD EPYC)."]}